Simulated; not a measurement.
{"series": "Clusters of 2 atoms on bare TiN(111), ending in Ti", "what_changes": "the metal", "about": "These values are gathered from the members' own records, and the series may have further members that aren't given here. A pair of members is compared in the methods that have both. The methods disagree on it if two put it in opposite orders, each by more than any stated margin, and it's otherwise too close to tell if one is within that margin. Signs are counted likewise. A percentage is null where the mean size is within the margin. Agreement between methods doesn't show that they're right.", "quantities": [{"quantity": "binding per atom, against lone adatoms, in eV", "methods_and_checks": ["Slab DFT in our DFT code, on the lowest flat and heaped clusters that a search with learned potentials and DFT found. Each semilocal method relaxed those, and any hybrid's or VASP's values are single points. A positive binding is a gain. One that breaks or much stretches a bond of the slab counts as reacted, and is used only where no other was found, or where most clusters react. A cluster is heaped if an atom sits on top of others, or stands over 1.2 Å above one and clearly further from the slab, so an upright one counts. Any other is called flat, and can be tilted, puckered or even three-dimensional. Either may be a saddle. This method missed our own marks against measurements. In r²SCAN+rVV10, dimers' binding on metals had a median error of 47% (0.09 eV; always guessing the measured median gives 34%), too strong in 6 of 14, with the right sign in 10 of 11 changes over 0.1 eV. Lone atoms' binding, nearly all on metals, had a median error of 26% (0.53 eV; always guessing the measured median gives 15%), too strong in 21 of 26, with the right sign in 48 of 62 changes over 0.1 eV. Whether the flat cluster of six is the lower gave the observed wetting in 50 of 59 pairs, and wrongly said 'wets' in 9 and 'does not wet' in 0, while guessing that metals alone are wetted gets 50. No nitride, silica or passivated face was among these. The search can miss a form's lowest cluster, and the slab, its mesh or a sheet's cell can be too small. A search of twice the effort from another seed, on 25 random pairs whose surface mostly stays intact, ended over 0.1 eV lower for 8 of 129 structures and as much higher for 1 (by at most 1.2 eV, or 11% of that one's binding against free atoms). It found 6 forms that the first hadn't, and missed 3. With a denser mesh (and a metal one layer thicker) or a wider sheet, the binding per atom of 12 clusters of four against free atoms moved by at most 0.09 eV (2%). Heaped less flat moved by at most 0.11 eV (10% of its mean size), but for one case whose new search missed the lowest heap, by 2.0 eV."], "members": [{"member": "Ag", "note": "Its own record lists doubts.", "PBEsol": 0.07, "r²SCAN+rVV10": 0.08, "RPBE": 0.03}, {"member": "Al", "note": "Its own record lists doubts.", "PBEsol": 0.2, "r²SCAN+rVV10": 0.18, "RPBE": 0.17}, {"member": "Au", "note": "Its own record lists doubts.", "PBEsol": 0.05, "r²SCAN+rVV10": 0.06, "RPBE": -0.01}, {"member": "Co", "note": "Its own record lists doubts.", "PBEsol": 0.06, "r²SCAN+rVV10": 0.12, "RPBE": 0.04}, {"member": "Cu", "note": "Its own record lists doubts.", "PBEsol": 0.11, "r²SCAN+rVV10": 0.14, "RPBE": 0.07}, {"member": "Fe", "note": "Its own record lists doubts.", "PBEsol": 0.19, "r²SCAN+rVV10": 0.13, "RPBE": 0.13}, {"member": "In", "note": "Its own record lists doubts.", "PBEsol": 0.15, "r²SCAN+rVV10": 0.1, "RPBE": 0.09}, {"member": "Ir", "note": "Its own record lists doubts.", "PBEsol": -0.03, "r²SCAN+rVV10": 0.03, "RPBE": -0.06}, {"member": "Mg", "note": "Its own record lists doubts.", "PBEsol": 0.01, "r²SCAN+rVV10": 0.01, "RPBE": 0.02}, {"member": "Mn", "note": "Its own record lists doubts.", "PBEsol": 0.17, "r²SCAN+rVV10": -0.03, "RPBE": 0.01}, {"member": "Mo", "note": "Its own record lists doubts.", "PBEsol": 0.8, "r²SCAN+rVV10": 0.72, "RPBE": 0.73}, {"member": "Nb", "note": "Its own record lists doubts.", "PBEsol": 0.8, "r²SCAN+rVV10": 0.38, "RPBE": 0.57}, {"member": "Ni", "note": "Its own record lists doubts.", "PBEsol": 0.11, "r²SCAN+rVV10": 0.11, "RPBE": 0.07}, {"member": "Pd", "note": "Its own record lists doubts.", "PBEsol": 0.09, "r²SCAN+rVV10": 0.06, "RPBE": 0.04}, {"member": "Pt", "note": "Its own record lists doubts.", "PBEsol": 0.04, "r²SCAN+rVV10": 0.05, "RPBE": 0.02}, {"member": "Rh", "note": "Its own record lists doubts.", "PBEsol": 0.05, "r²SCAN+rVV10": 0.1, "RPBE": 0.03}, {"member": "Ru", "note": "Its own record lists doubts.", "PBEsol": -0.01, "r²SCAN+rVV10": 0.01, "RPBE": -0.05}, {"member": "Sb", "note": "Its own record lists doubts.", "PBEsol": 0.03, "r²SCAN+rVV10": 0.01, "RPBE": 0.0}, {"member": "Sn", "note": "Its own record lists doubts.", "PBEsol": 0.18, "r²SCAN+rVV10": 0.16, "RPBE": 0.13}, {"member": "Ta", "note": "Its own record lists doubts.", "PBEsol": 0.84, "r²SCAN+rVV10": 0.53, "RPBE": 0.65}, {"member": "Ti", "note": "Its own record lists doubts.", "PBEsol": 0.23, "r²SCAN+rVV10": -0.08, "RPBE": 0.06}, {"member": "W", "note": "Its own record lists doubts.", "PBEsol": 0.88, "r²SCAN+rVV10": 0.81, "RPBE": 0.8}, {"member": "Zn", "note": "Its own record lists doubts.", "PBEsol": 0.07, "r²SCAN+rVV10": 0.08, "RPBE": 0.04}], "agreement": {"margin": 0.04, "r²SCAN+rVV10 against PBEsol": {"on_each_member's_sign": {"agree": 16, "disagree": 1, "too_close_to_tell": 6}, "on_each_pair's_order": {"agree": 143, "disagree": 26, "too_close_to_tell": 84}, "mean_difference": -0.0578, "mean_absolute_difference_as_percent_of_the_mean_size": 35.8, "mean_absolute_difference_in_changes_between_members_as_percent_of_their_mean_size": 44.9}, "RPBE against PBEsol": {"on_each_member's_sign": {"agree": 11, "disagree": 0, "too_close_to_tell": 12}, "on_each_pair's_order": {"agree": 162, "disagree": 3, "too_close_to_tell": 88}, "mean_difference": -0.0657, "mean_absolute_difference_as_percent_of_the_mean_size": 29.6, "mean_absolute_difference_in_changes_between_members_as_percent_of_their_mean_size": 21.8}}}, {"quantity": "energy per atom over the bulk metal, in eV", "methods_and_checks": ["Slab DFT in our DFT code, on the lowest flat and heaped clusters that a search with learned potentials and DFT found. Each semilocal method relaxed those, and any hybrid's or VASP's values are single points. A positive binding is a gain. One that breaks or much stretches a bond of the slab counts as reacted, and is used only where no other was found, or where most clusters react. A cluster is heaped if an atom sits on top of others, or stands over 1.2 Å above one and clearly further from the slab, so an upright one counts. Any other is called flat, and can be tilted, puckered or even three-dimensional. Either may be a saddle. This method missed our own marks against measurements. In r²SCAN+rVV10, dimers' binding on metals had a median error of 47% (0.09 eV; always guessing the measured median gives 34%), too strong in 6 of 14, with the right sign in 10 of 11 changes over 0.1 eV. Lone atoms' binding, nearly all on metals, had a median error of 26% (0.53 eV; always guessing the measured median gives 15%), too strong in 21 of 26, with the right sign in 48 of 62 changes over 0.1 eV. Whether the flat cluster of six is the lower gave the observed wetting in 50 of 59 pairs, and wrongly said 'wets' in 9 and 'does not wet' in 0, while guessing that metals alone are wetted gets 50. No nitride, silica or passivated face was among these. The search can miss a form's lowest cluster, and the slab, its mesh or a sheet's cell can be too small. A search of twice the effort from another seed, on 25 random pairs whose surface mostly stays intact, ended over 0.1 eV lower for 8 of 129 structures and as much higher for 1 (by at most 1.2 eV, or 11% of that one's binding against free atoms). It found 6 forms that the first hadn't, and missed 3. With a denser mesh (and a metal one layer thicker) or a wider sheet, the binding per atom of 12 clusters of four against free atoms moved by at most 0.09 eV (2%). Heaped less flat moved by at most 0.11 eV (10% of its mean size), but for one case whose new search missed the lowest heap, by 2.0 eV."], "members": [{"member": "Ag", "note": "Its own record lists doubts.", "PBEsol": -0.25, "r²SCAN+rVV10": -0.14, "RPBE": -0.51}, {"member": "Al", "note": "Its own record lists doubts.", "PBEsol": -0.25, "r²SCAN+rVV10": -0.25, "RPBE": -0.24}, {"member": "Au", "note": "Its own record lists doubts.", "PBEsol": -0.84, "r²SCAN+rVV10": -0.78, "RPBE": -1.12}, {"member": "Co", "note": "Its own record lists doubts.", "PBEsol": 0.57, "r²SCAN+rVV10": 0.6, "RPBE": 0.35}, {"member": "Cu", "note": "Its own record lists doubts.", "PBEsol": 0.12, "r²SCAN+rVV10": 0.18, "RPBE": -0.13}, {"member": "Fe", "note": "Its own record lists doubts.", "PBEsol": 0.79, "r²SCAN+rVV10": 0.81, "RPBE": 0.52}, {"member": "Ir", "note": "Its own record lists doubts.", "PBEsol": -0.26, "r²SCAN+rVV10": -0.32, "RPBE": -0.64}, {"member": "Mg", "note": "Its own record lists doubts.", "PBEsol": -0.42, "r²SCAN+rVV10": -0.38, "RPBE": -0.32}, {"member": "Mo", "note": "Its own record lists doubts.", "PBEsol": 1.26, "r²SCAN+rVV10": 1.29, "RPBE": 1.0}, {"member": "Nb", "note": "Its own record lists doubts.", "PBEsol": 1.0, "r²SCAN+rVV10": 0.99, "RPBE": 0.8}, {"member": "Ni", "note": "Its own record lists doubts.", "PBEsol": 0.15, "r²SCAN+rVV10": 0.24, "RPBE": -0.09}, {"member": "Pd", "note": "Its own record lists doubts.", "PBEsol": -0.67, "r²SCAN+rVV10": -0.63, "RPBE": -0.95}, {"member": "Pt", "note": "Its own record lists doubts.", "PBEsol": -1.02, "r²SCAN+rVV10": -1.06, "RPBE": -1.36}, {"member": "Rh", "note": "Its own record lists doubts.", "PBEsol": -0.46, "r²SCAN+rVV10": -0.48, "RPBE": -0.79}, {"member": "Ru", "note": "Its own record lists doubts.", "PBEsol": 0.39, "r²SCAN+rVV10": 0.33, "RPBE": 0.04}, {"member": "Ta", "note": "Its own record lists doubts.", "PBEsol": 1.47, "r²SCAN+rVV10": 1.56, "RPBE": 1.3}, {"member": "Ti", "note": "Its own record lists doubts.", "PBEsol": 0.64, "r²SCAN+rVV10": 0.54, "RPBE": 0.56}, {"member": "W", "note": "Its own record lists doubts.", "PBEsol": 1.99, "r²SCAN+rVV10": 2.13, "RPBE": 1.76}, {"member": "Zn", "note": "Its own record lists doubts.", "PBEsol": -0.37, "r²SCAN+rVV10": -0.31, "RPBE": -0.51}], "agreement": {"margin": 0.04, "r²SCAN+rVV10 against PBEsol": {"on_each_member's_sign": {"agree": 19, "disagree": 0}, "on_each_pair's_order": {"agree": 164, "disagree": 1, "too_close_to_tell": 6}, "mean_difference": 0.0253, "mean_absolute_difference_as_percent_of_the_mean_size": 8.2, "mean_absolute_difference_in_changes_between_members_as_percent_of_their_mean_size": 7.6}, "RPBE against PBEsol": {"on_each_member's_sign": {"agree": 16, "disagree": 2, "too_close_to_tell": 1}, "on_each_pair's_order": {"agree": 160, "disagree": 4, "too_close_to_tell": 7}, "mean_difference": -0.219, "mean_absolute_difference_as_percent_of_the_mean_size": 34.0, "mean_absolute_difference_in_changes_between_members_as_percent_of_their_mean_size": 13.7}}}, {"quantity": "heaped less flat, for the whole cluster (positive if flat is lower), in eV", "methods_and_checks": ["Slab DFT in our DFT code, on the lowest flat and heaped clusters that a search with learned potentials and DFT found. Each semilocal method relaxed those, and any hybrid's or VASP's values are single points. A positive binding is a gain. One that breaks or much stretches a bond of the slab counts as reacted, and is used only where no other was found, or where most clusters react. A cluster is heaped if an atom sits on top of others, or stands over 1.2 Å above one and clearly further from the slab, so an upright one counts. Any other is called flat, and can be tilted, puckered or even three-dimensional. Either may be a saddle. This method missed our own marks against measurements. In r²SCAN+rVV10, dimers' binding on metals had a median error of 47% (0.09 eV; always guessing the measured median gives 34%), too strong in 6 of 14, with the right sign in 10 of 11 changes over 0.1 eV. Lone atoms' binding, nearly all on metals, had a median error of 26% (0.53 eV; always guessing the measured median gives 15%), too strong in 21 of 26, with the right sign in 48 of 62 changes over 0.1 eV. Whether the flat cluster of six is the lower gave the observed wetting in 50 of 59 pairs, and wrongly said 'wets' in 9 and 'does not wet' in 0, while guessing that metals alone are wetted gets 50. No nitride, silica or passivated face was among these. The search can miss a form's lowest cluster, and the slab, its mesh or a sheet's cell can be too small. A search of twice the effort from another seed, on 25 random pairs whose surface mostly stays intact, ended over 0.1 eV lower for 8 of 129 structures and as much higher for 1 (by at most 1.2 eV, or 11% of that one's binding against free atoms). It found 6 forms that the first hadn't, and missed 3. With a denser mesh (and a metal one layer thicker) or a wider sheet, the binding per atom of 12 clusters of four against free atoms moved by at most 0.09 eV (2%). Heaped less flat moved by at most 0.11 eV (10% of its mean size), but for one case whose new search missed the lowest heap, by 2.0 eV."], "members": [{"member": "Au", "note": "Its own record lists doubts.", "PBEsol": 2.65, "r²SCAN+rVV10": 2.63, "RPBE": 2.06}, {"member": "Zn", "note": "Its own record lists doubts.", "PBEsol": 1.41, "r²SCAN+rVV10": 1.41, "RPBE": 0.97}], "agreement": {"margin": 0.05, "all methods": {"on_each_member's_sign": {"agree": 2, "disagree": 0}, "on_each_pair's_order": {"agree": 1, "disagree": 0}}, "r²SCAN+rVV10 against PBEsol": {"on_each_member's_sign": {"agree": 2, "disagree": 0}, "on_each_pair's_order": {"agree": 1, "disagree": 0}, "mean_difference": -0.01, "mean_absolute_difference_as_percent_of_the_mean_size": 0.5, "mean_absolute_difference_in_changes_between_members_as_percent_of_their_mean_size": 1.6}, "RPBE against PBEsol": {"on_each_member's_sign": {"agree": 2, "disagree": 0}, "on_each_pair's_order": {"agree": 1, "disagree": 0}, "mean_difference": -0.515, "mean_absolute_difference_as_percent_of_the_mean_size": 25.4, "mean_absolute_difference_in_changes_between_members_as_percent_of_their_mean_size": 12.1}}}]}